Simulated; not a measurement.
{"material": "P6₂22 NbSi₂(0001) on F-43m CdSe(110)", "family": "metals on semiconductors and insulators", "design": {"substrate": "CdSe F-43m", "film": "NbSi2", "fit": 1}, "method": "One abrupt interface between two stoichiometric slabs in vacuum, at 0 K, with the film strained to the substrate. Indices are on the axes of each space group's standard setting. Each crystal was relaxed beforehand in r²SCAN+rVV10 in VASP. The learned potential PET-MAD ranked its faces and endings, and with D3 chose the arrangement, and but for magnetic metals and some other magnets set the film's thinning and inner displacements and each slab's far face, which DFT holds as they are. r²SCAN+rVV10 in our DFT code (PAW, 480 eV, dipole correction) relaxed up to 6 Å on each side of the interface, and the same atoms of each slab alone, for up to three pairs of endings. The values are those of the pair with the highest work of separation less the cost of its two cuts, which is the potential's less what the bare slabs gain in DFT. Band edges are those of the unstrained bulk crystals in HSE06, plus any spin–orbit shift from r²SCAN in VASP, lined up by the atoms' potentials in each slab's middle, and followed to the interface along any field there.", "check_against_measurements": {"summary": "The barriers were compared with published measurements on 249 pairs, whatever face was measured and with a pair's two barriers related by its measured gap, and were 0.45 eV off for electrons and 0.53 for holes (root mean square), with the largest misses on wide gaps. Their differences between two substrates under one metal beat predicting none, though for electrons only narrowly without the gaps of over 5 eV, but those between two metals on one substrate didn't: they were 0.44 eV off against 0.38, though 70% of those measured at 0.2 eV or more had the right sign. The works were compared with those of 62 pairs, mostly from liquid drops on ceramics or glass and then raised by 28% (the median by which the solid metals' calculated surface energies exceed their liquids' measured surface tensions), and were 0.76 J/m² too high on average, most of all on nitrides, SiC and diamond, and their differences were worse than predicting none (1.04 against 0.54 J/m²). The dipole is unchecked. Where two metals' barriers were calculated to differ by 0.65 eV or more, the measured difference was typically a third of that, so a ranking of metals is the calculation's, and may not hold in real contacts. The 25 electron barriers that were calculated at 0.6 eV or less, with 1.5 eV or more for holes, were 0.5 eV too low on average. About a fifth of the library was added after this comparison: most of its magnets, ordered alloys and semimetals, every crystal of over 24 atoms, and those with Pr, Nd or a noble gas. Eleven electron barriers with those metals, seven of them Cr's, were then 0.77 eV off, or 0.43 without Cr on BN, which was 2.2 eV too low. Three more were stopped unfinished.", "properties": {"electron barrier": {"bar": "missed, with an error in a change of substrate of 0.63 eV, against a bar of 0.40 and 1.31 for predicting no change", "least_change_taken_as_resolved": "0.65 eV"}, "hole barrier": {"bar": "missed, with an error in a change of substrate of 0.80 eV, against a bar of 0.40 and 1.71 for predicting no change", "least_change_taken_as_resolved": "0.8 eV"}}, "failed": {"a barrier's change between two metals on one substrate": "an error of 0.44 eV, against a bar of 0.40 and 0.38 for predicting no change", "work of separation": "an error in a change of 1.04 J/m², against a bar of 0.45 and 0.54 for predicting no change"}}, "known_limit": "Against measurements of liquid metals on crystals with a gap, this method's works of separation did worse than predicting no change. They are those of ideal, clean faces, and can be many times the measured ones, above all on diamond, SiC and nitrides. Our DFT code often warns that a k-mesh, which is shifted off Γ, lacks the crystal's symmetry. For 107 bulk crystals with that warning, the HSE06 gaps were within 0.1 eV of VASP's. Its effect on the slabs is untested.", "warnings": ["Nothing tests how far the two crystals would react in time, or whether this interface could be grown. Other faces, endings or oxygen contents can give very different values."], "caution": "Some of these results are doubtful; see the notes after them.", "substrate": {"formula": "CdSe", "space_group": "F-43m", "lattice_lengths_A": [6.111, 6.111, 6.111], "face": "(110)", "cells_in_the_ending": 1, "outer_planes_before_relaxing": "CdSe, CdSe at 2.2 Å", "on_the_relaxed_bare_face": "each element's outermost atom lies at a depth of 0.0 Å for Se and 0.7 Å for Cd", "hse06_gap_eV": 1.39, "r2scan_rvv10_gap_without_spin_orbit_coupling_eV": 1.01, "spin_orbit_coupling_included": true, "bare_ionisation_energy_eV": 6.18, "bare_electron_affinity_eV": 4.79}, "film": {"formula": "NbSi2", "space_group": "P6_222", "lattice_lengths_A": [4.785, 4.785, 6.576], "face": "(0001)", "cells_in_the_ending": 1, "outer_planes_before_relaxing": "NbSi₂, NbSi₂ at 2.2 Å", "on_the_relaxed_bare_face": "each element's outermost atom lies at a depth of 0.0 Å for Si and 0.1 Å for Nb", "note": "The lattice lengths are the unstrained crystal's, and the bare levels the strained film's.", "bare_work_function_eV": 4.17}, "fit": "5 cells of NbSi₂(0001) on 4 of CdSe(110), with [1-100] along [1-10], in 105.6 Å² and 178 atoms; the film is strained by +4.3% and +2.2% in the plane and −1.2% along its normal", "values": {"electron_barrier_eV": 0.06, "hole_barrier_eV": 1.33, "work_of_separation_J_per_m2": 1.12, "shortest_distance_across_A": 2.62, "interface_dipole_eV": -0.68}, "standard_errors": {"electron_barrier_eV": 0.2, "hole_barrier_eV": 0.2, "interface_dipole_eV": 0.2}, "definitions": {"electron_barrier_eV": "The substrate's conduction edge less the Fermi level.", "hole_barrier_eV": "The Fermi level less the substrate's valence edge.", "work_of_separation_J_per_m2": "The energy to part the interface into two relaxed slabs, with the film still strained.", "shortest_distance_across_A": "The shortest distance between an atom of the substrate and one of the film.", "interface_dipole_eV": "How far joining raises the film's levels against the substrate's, from where a common vacuum level puts them.", "standard_errors": "Rough allowances for tied endings, a field in a slab, charge in r²SCAN's bands or a semimetal's gap on the k-mesh. They aren't statistical, and leave out the method's own error."}, "search": ["the learned potential PET-MAD, with D3's dispersion, relaxed 32 placings, and has a work of separation of 1.32 J/m² for this one", "CdSe ends, before relaxing and in one cell of its face, in CdSe, CdSe at 2.2 Å", "NbSi₂ ends, before relaxing and in one cell of its face, in NbSi₂, NbSi₂ at 2.2 Å", "NbSi₂ is chiral, and the search may have laid it in either hand"], "other_endings": [], "bonding": "shortest distance across 2.62 Å (Nb–Se, the film's atom first); contacts within 1.17 times their covalent radii and 0.7 Å of both atoms' shortest: Nb–Se 3.8 per nm² at 2.62–2.85 Å, Si–Cd 5.7 per nm² at 2.62–2.85 Å, Nb–Cd 3.8 per nm² at 3.17–3.30 Å", "structure": {"cell_A": [[-8.642, 0.0, 0.0], [-4.321, -12.222, 0.0], [0.0, 0.0, 48.0]], "symbols": "Cd Se Cd Se Cd Se Cd Se Cd Se Cd Se Cd Se Cd Se Cd Se Cd Se Cd Se Cd Se Cd Se Cd Se Cd Se Cd Se Cd Se Cd Se Cd Se Cd Se Cd Se Cd Se Cd Se Cd Se Cd Se Cd Se Cd Se Cd Se Cd Se Cd Se Cd Se Cd Se Cd Se Cd Se Cd Se Cd Se Cd Se Cd Se Cd Se Cd Se Cd Se Cd Se Cd Se Cd Se Nb Si Si Nb Si Si Nb Si Si Nb Si Si Nb Si Si Nb Si Si Nb Si Si Nb Si Si Nb Si Si Nb Si Si Nb Si Si Nb Si Si Nb Si Si Nb Si Si Nb Si Si Nb Si Si Nb Si Si Nb Si Si Nb Si Si Nb Si Si Nb Si Si Nb Si Si Nb Si Si Nb Si Si Nb Si Si Nb Si Si Nb Si Si Nb Si Si Nb Si Si Nb Si Si", "substrate_atoms": 88, "positions_from_the_learned_potential_A": [[-8.64, -5.63, 7.3], [-6.48, -4.42, 6.57], [-6.48, -3.04, 8.8], [-8.64, -1.51, 8.97], [-8.64, -6.07, 11.12], [-6.48, -4.54, 11.03], [-6.48, -3.06, 13.23], [-8.64, -1.53, 13.23], [-8.64, -6.11, 15.39], [-6.48, -4.58, 15.39], [-6.48, -3.06, 17.55], [-8.64, -1.53, 17.55], [-8.64, -6.11, 19.71], [-6.48, -4.58, 19.71], [-6.48, -3.06, 21.87], [-8.64, -1.53, 21.87], [-8.65, -6.01, 23.96], [-6.48, -4.52, 24.07], [-6.47, -3.2, 26.39], [-8.52, -1.51, 26.28], [-8.97, -6.69, 28.34], [-6.56, -5.27, 28.09], [-4.32, -5.63, 7.3], [-2.15, -4.42, 6.57], [-2.16, -3.04, 8.8], [-4.32, -1.51, 8.97], [-4.32, -6.07, 11.12], [-2.16, -4.54, 11.03], [-2.16, -3.06, 13.23], [-4.32, -1.53, 13.23], [-4.32, -6.11, 15.39], [-2.16, -4.58, 15.39], [-2.16, -3.06, 17.55], [-4.32, -1.53, 17.55], [-4.32, -6.11, 19.71], [-2.16, -4.58, 19.71], [-2.16, -3.06, 21.87], [-4.32, -1.53, 21.87], [-4.32, -6.0, 23.95], [-2.16, -4.48, 24.11], [-2.16, -2.87, 26.27], [-4.43, -1.51, 26.28], [-4.14, -6.61, 28.35], [-2.19, -4.56, 28.26], [-8.64, -11.74, 7.3], [-6.48, -10.53, 6.57], [-6.48, -9.15, 8.8], [-8.64, -7.62, 8.97], [-8.64, -12.18, 11.12], [-6.48, -10.65, 11.03], [-6.48, -9.17, 13.23], [-8.64, -7.64, 13.23], [-4.32, 0.0, 15.39], [-6.48, -10.69, 15.39], [-6.48, -9.17, 17.55], [-8.64, -7.64, 17.55], [-8.64, -12.22, 19.71], [-6.48, -10.69, 19.71], [-6.48, -9.17, 21.87], [-8.64, -7.64, 21.87], [-4.3, -0.07, 24.05], [-6.48, -10.75, 24.0], [-6.48, -9.2, 26.15], [-8.64, -7.71, 26.0], [-8.98, -12.21, 28.42], [-6.48, -11.01, 28.05], [-4.32, -11.74, 7.3], [-10.8, -10.53, 6.57], [-10.8, -9.15, 8.8], [-4.32, -7.62, 8.97], [-4.32, -12.18, 11.12], [-10.8, -10.65, 11.03], [-10.8, -9.17, 13.23], [-4.32, -7.64, 13.23], [0.0, 0.0, 15.39], [-10.8, -10.69, 15.39], [-10.8, -9.17, 17.55], [-4.32, -7.64, 17.55], [-4.32, -12.22, 19.71], [-10.8, -10.69, 19.71], [-10.8, -9.17, 21.87], [-4.32, -7.64, 21.87], [-0.04, -0.08, 24.05], [-10.81, -10.82, 23.93], [-10.82, -9.12, 25.85], [-4.34, -7.68, 26.02], [-12.64, -12.21, 28.41], [-10.8, -9.93, 28.4], [-8.57, -12.02, 41.35], [-2.82, -2.34, 41.43], [-5.68, -11.93, 41.43], [-2.1, -1.02, 39.28], [-7.89, -10.75, 39.28], [-9.26, -3.52, 39.28], [-2.09, -3.46, 37.14], [-3.57, -1.07, 37.13], [-0.62, -0.97, 37.13], [-8.58, -12.02, 34.97], [-2.88, -2.23, 34.98], [-5.6, -12.02, 34.99], [-2.08, -1.01, 32.82], [-7.82, -10.75, 32.84], [-9.26, -3.51, 32.83], [-2.09, -3.49, 30.7], [-3.62, -1.21, 30.68], [-0.55, -1.27, 30.67], [-8.57, -2.24, 41.35], [-7.14, -4.78, 41.43], [-5.68, -2.15, 41.43], [-6.42, -3.47, 39.28], [-7.89, -0.97, 39.28], [-4.94, -5.96, 39.28], [-6.41, -5.91, 37.14], [-7.89, -3.52, 37.13], [-4.94, -3.41, 37.13], [-8.57, -2.24, 34.97], [-7.22, -4.69, 35.0], [-5.61, -2.23, 34.99], [-6.42, -3.47, 32.87], [-7.89, -0.97, 32.81], [-4.99, -5.97, 32.85], [-6.41, -5.85, 30.66], [-7.92, -3.45, 30.71], [-4.91, -3.44, 30.72], [-8.57, -7.13, 41.35], [-7.14, -9.67, 41.43], [-5.68, -7.04, 41.43], [-6.42, -8.35, 39.28], [-7.89, -5.86, 39.28], [-4.94, -10.85, 39.28], [-6.41, -10.8, 37.14], [-7.89, -8.4, 37.13], [-4.94, -8.3, 37.13], [-8.58, -7.14, 34.96], [-7.22, -9.57, 34.98], [-5.6, -7.13, 35.0], [-6.41, -8.34, 32.84], [-7.83, -5.86, 32.85], [-4.98, -10.85, 32.83], [-6.41, -10.74, 30.65], [-7.87, -8.39, 30.64], [-4.95, -8.44, 30.63], [-4.25, -4.68, 41.35], [-2.82, -7.22, 41.43], [-10.0, -4.59, 41.43], [-2.1, -5.91, 39.28], [-3.57, -3.41, 39.28], [-9.26, -8.4, 39.28], [-10.73, -8.35, 37.14], [-3.57, -5.96, 37.13], [-9.26, -5.86, 37.13], [-4.25, -4.68, 34.98], [-2.9, -7.14, 34.97], [-9.94, -4.68, 34.99], [-2.1, -5.9, 32.84], [-3.55, -3.4, 32.83], [-9.27, -8.39, 32.76], [-10.73, -8.35, 30.63], [-3.63, -5.79, 30.8], [-9.2, -5.84, 30.8], [-4.25, -9.57, 41.35], [-11.46, -12.11, 41.43], [-10.0, -9.48, 41.43], [-10.74, -10.8, 39.28], [-3.57, -8.3, 39.28], [-4.94, -1.07, 39.28], [-6.41, -1.02, 37.14], [-12.21, -10.85, 37.13], [-9.26, -10.75, 37.13], [-4.25, -9.57, 34.96], [-11.53, -12.02, 34.97], [-9.94, -9.57, 34.96], [-10.73, -10.81, 32.8], [-3.57, -8.29, 32.77], [-4.95, -1.07, 32.82], [-6.41, -1.05, 30.75], [-12.29, -10.71, 30.74], [-9.17, -10.72, 30.76]], "relaxed_positions_A": [[-8.64, -5.63, 7.3], [-6.48, -4.42, 6.57], [-6.48, -3.04, 8.8], [-8.64, -1.51, 8.97], [-8.64, -6.07, 11.12], [-6.48, -4.54, 11.03], [-6.48, -3.06, 13.23], [-8.64, -1.53, 13.23], [-8.64, -6.11, 15.39], [-6.48, -4.58, 15.39], [-6.48, -3.06, 17.55], [-8.64, -1.53, 17.55], [-8.64, -6.11, 19.71], [-6.48, -4.58, 19.71], [-6.48, -3.06, 21.87], [-8.64, -1.53, 21.87], [-8.65, -5.99, 23.96], [-6.47, -4.53, 24.07], [-6.46, -3.3, 26.46], [-8.45, -1.51, 26.32], [-9.07, -6.68, 28.3], [-6.45, -5.45, 28.04], [-4.32, -5.63, 7.3], [-2.15, -4.42, 6.57], [-2.16, -3.04, 8.8], [-4.32, -1.51, 8.97], [-4.32, -6.07, 11.12], [-2.16, -4.54, 11.03], [-2.16, -3.06, 13.23], [-4.32, -1.53, 13.23], [-4.32, -6.11, 15.39], [-2.16, -4.58, 15.39], [-2.16, -3.06, 17.55], [-4.32, -1.53, 17.55], [-4.32, -6.11, 19.71], [-2.16, -4.58, 19.71], [-2.16, -3.06, 21.87], [-4.32, -1.53, 21.87], [-4.29, -5.99, 23.96], [-2.15, -4.45, 24.12], [-2.12, -2.77, 26.25], [-4.45, -1.52, 26.34], [-3.79, -6.71, 28.32], [-2.09, -4.45, 28.26], [-8.64, -11.74, 7.3], [-6.48, -10.53, 6.57], [-6.48, -9.15, 8.8], [-8.64, -7.62, 8.97], [-8.64, -12.18, 11.12], [-6.48, -10.65, 11.03], [-6.48, -9.17, 13.23], [-8.64, -7.64, 13.23], [-4.32, 0.0, 15.39], [-6.48, -10.69, 15.39], [-6.48, -9.17, 17.55], [-8.64, -7.64, 17.55], [-8.64, -12.22, 19.71], [-6.48, -10.69, 19.71], [-6.48, -9.17, 21.87], [-8.64, -7.64, 21.87], [-4.28, -0.12, 24.1], [-6.47, -10.79, 23.98], [-6.46, -9.16, 26.07], [-8.66, -7.75, 25.96], [-8.82, -12.16, 28.51], [-6.42, -10.95, 28.01], [-4.32, -11.74, 7.3], [-10.8, -10.53, 6.57], [-10.8, -9.15, 8.8], [-4.32, -7.62, 8.97], [-4.32, -12.18, 11.12], [-10.8, -10.65, 11.03], [-10.8, -9.17, 13.23], [-4.32, -7.64, 13.23], [0.0, 0.0, 15.39], [-10.8, -10.69, 15.39], [-10.8, -9.17, 17.55], [-4.32, -7.64, 17.55], [-4.32, -12.22, 19.71], [-10.8, -10.69, 19.71], [-10.8, -9.17, 21.87], [-4.32, -7.64, 21.87], [-0.02, -0.12, 24.09], [-10.79, -10.88, 23.87], [-10.79, -9.25, 25.84], [-4.27, -7.73, 25.98], [-12.68, -12.18, 28.53], [-10.75, -10.04, 28.42], [-8.59, -11.99, 41.38], [-2.84, -2.31, 41.46], [-5.7, -11.9, 41.46], [-2.12, -1.0, 39.3], [-7.91, -10.72, 39.31], [-9.28, -3.49, 39.31], [-2.11, -3.44, 37.17], [-3.59, -1.05, 37.16], [-0.64, -0.94, 37.16], [-8.6, -12.0, 34.97], [-2.91, -2.2, 34.97], [-5.63, -12.01, 34.98], [-2.13, -0.99, 32.74], [-7.81, -10.73, 32.83], [-9.28, -3.53, 32.85], [-2.12, -3.48, 30.76], [-3.76, -1.38, 30.62], [-0.48, -1.45, 30.61], [-8.59, -2.21, 41.38], [-7.16, -4.75, 41.46], [-5.7, -2.12, 41.46], [-6.44, -3.44, 39.3], [-7.91, -0.94, 39.31], [-4.96, -5.93, 39.31], [-6.43, -5.88, 37.17], [-7.91, -3.49, 37.16], [-4.96, -3.39, 37.16], [-8.58, -2.21, 34.98], [-7.26, -4.67, 35.02], [-5.61, -2.2, 35.0], [-6.42, -3.47, 32.87], [-7.94, -0.9, 32.77], [-5.0, -5.97, 32.86], [-6.42, -5.91, 30.64], [-7.95, -3.53, 30.72], [-4.9, -3.52, 30.72], [-8.59, -7.1, 41.38], [-7.16, -9.64, 41.46], [-5.7, -7.01, 41.46], [-6.44, -8.33, 39.3], [-7.91, -5.83, 39.31], [-4.96, -10.82, 39.31], [-6.43, -10.77, 37.17], [-7.91, -8.38, 37.16], [-4.96, -8.28, 37.16], [-8.61, -7.12, 34.99], [-7.28, -9.56, 35.01], [-5.61, -7.1, 35.03], [-6.42, -8.33, 32.91], [-7.81, -5.84, 32.87], [-5.01, -10.86, 32.81], [-6.42, -10.55, 30.6], [-7.75, -8.28, 30.64], [-5.09, -8.28, 30.63], [-4.27, -4.66, 41.38], [-2.84, -7.2, 41.46], [-10.02, -4.57, 41.46], [-2.12, -5.88, 39.3], [-3.59, -3.39, 39.31], [-9.28, -8.38, 39.31], [-10.76, -8.33, 37.17], [-3.59, -5.93, 37.16], [-9.28, -5.83, 37.16], [-4.27, -4.66, 35.0], [-2.93, -7.12, 34.99], [-9.95, -4.66, 35.01], [-2.12, -5.84, 32.83], [-3.61, -3.36, 32.85], [-9.28, -8.35, 32.76], [-10.77, -8.26, 30.64], [-3.69, -5.8, 30.78], [-9.15, -5.92, 30.82], [-4.27, -9.55, 41.38], [-11.48, -12.09, 41.46], [-10.02, -9.46, 41.46], [-10.76, -10.77, 39.3], [-3.59, -8.28, 39.31], [-4.96, -1.05, 39.31], [-6.43, -0.99, 37.17], [-12.23, -10.82, 37.16], [-9.28, -10.72, 37.16], [-4.28, -9.54, 34.97], [-11.55, -12.0, 34.97], [-9.97, -9.54, 34.96], [-10.77, -10.78, 32.75], [-3.6, -8.2, 32.77], [-4.97, -1.06, 32.78], [-6.47, -1.26, 30.72], [-12.39, -10.41, 30.73], [-9.13, -10.45, 30.77]], "largest_force_eV_per_A": 0.078}, "notes_on_the_results": {"warnings": ["The Fermi level has reached r²SCAN's own conduction band, whose carriers hold it back, so the barriers are less sure. The edges are read just behind the relaxed atoms."]}, "run_times": ["structure search with the learned potential PET-MAD and D3 (178 atoms): 261 s on 16 vCPUs (AMD EPYC).", "r²SCAN+rVV10 potentials and edges of a bulk crystal in our DFT code (2 atoms): 6 s on 16 vCPUs (Intel Xeon).", "HSE06 band edges of a bulk crystal in our DFT code (2 atoms): 11 s on 16 vCPUs (Intel Xeon).", "r²SCAN+rVV10 relaxation of a slab in our DFT code, 3 runs (88 to 178 atoms): 95 to 2,397 s each on 16 vCPUs (AMD EPYC, Intel Xeon).", "r²SCAN+rVV10 single point of a slab in our DFT code (178 atoms): 397 s on 60 vCPUs (Intel Xeon).", "r²SCAN+rVV10 single point of a slab in our DFT code, 2 runs (88 to 90 atoms): 83 to 254 s each on 16 vCPUs (AMD EPYC)."]}